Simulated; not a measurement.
{"material": "P-6m2 WC(10-10) on Pm-3m TlBr(110)", "family": "metals on semiconductors and insulators", "design": {"substrate": "TlBr", "film": "WC", "fit": 1}, "method": "One abrupt interface between two stoichiometric slabs in vacuum, at 0 K, with the film strained to the substrate. Indices are on the axes of each space group's standard setting. Each crystal was relaxed beforehand in r²SCAN+rVV10 in VASP. The learned potential PET-MAD ranked its faces and endings, and with D3 chose the arrangement, and but for magnetic metals and some other magnets set the film's thinning and inner displacements and each slab's far face, which DFT holds as they are. r²SCAN+rVV10 in our DFT code (PAW, 480 eV, dipole correction) relaxed up to 6 Å on each side of the interface, and the same atoms of each slab alone, for up to three pairs of endings. The values are those of the pair with the highest work of separation less the cost of its two cuts, which is the potential's less what the bare slabs gain in DFT. Band edges are those of the unstrained bulk crystals in HSE06, plus any spin–orbit shift, lined up by the atoms' potentials in each slab's middle, and followed to the interface along any field there. The spin–orbit shifts of TlBr are HSE06's own, on that build. They're how far the whole zone's edges move, against the mean potential, when the coupling is turned on.", "check_against_measurements": {"summary": "The barriers were compared with published measurements on 249 pairs, whatever face was measured and with a pair's two barriers related by its measured gap, and were 0.45 eV off for electrons and 0.53 for holes (root mean square), with the largest misses on wide gaps. Their differences between two substrates under one metal beat predicting none, though for electrons only narrowly without the gaps of over 5 eV, but those between two metals on one substrate didn't: they were 0.44 eV off against 0.38, though 70% of those measured at 0.2 eV or more had the right sign. The works were compared with those of 62 pairs, mostly from liquid drops on ceramics or glass and then raised by 28% (the median by which the solid metals' calculated surface energies exceed their liquids' measured surface tensions), and were 0.76 J/m² too high on average, most of all on nitrides, SiC and diamond, and their differences were worse than predicting none (1.04 against 0.54 J/m²). The dipole is unchecked. Where two metals' barriers were calculated to differ by 0.65 eV or more, the measured difference was typically a third of that, so a ranking of metals is the calculation's, and may not hold in real contacts. The 25 electron barriers that were calculated at 0.6 eV or less, with 1.5 eV or more for holes, were 0.5 eV too low on average. About a fifth of the library was added after this comparison: most of its magnets, ordered alloys and semimetals, every crystal of over 24 atoms, and those with Pr, Nd or a noble gas. Eleven electron barriers with those metals, seven of them Cr's, were then 0.77 eV off, or 0.43 without Cr on BN, which was 2.2 eV too low. Three more were stopped unfinished.", "properties": {"electron barrier": {"bar": "missed, with an error in a change of substrate of 0.63 eV, against a bar of 0.40 and 1.31 for predicting no change", "least_change_taken_as_resolved": "0.65 eV"}, "hole barrier": {"bar": "missed, with an error in a change of substrate of 0.80 eV, against a bar of 0.40 and 1.71 for predicting no change", "least_change_taken_as_resolved": "0.8 eV"}}, "failed": {"a barrier's change between two metals on one substrate": "an error of 0.44 eV, against a bar of 0.40 and 0.38 for predicting no change", "work of separation": "an error in a change of 1.04 J/m², against a bar of 0.45 and 0.54 for predicting no change"}}, "known_limit": "Against measurements of liquid metals on crystals with a gap, this method's works of separation did worse than predicting no change. They are those of ideal, clean faces, and can be many times the measured ones, above all on diamond, SiC and nitrides.", "warnings": ["Nothing tests how far the two crystals would react in time, or whether this interface could be grown. Other faces, endings or oxygen contents can give very different values."], "caution": "Some of these results are doubtful; see the notes after them.", "substrate": {"formula": "TlBr", "space_group": "Pm-3m", "lattice_lengths_A": [3.952, 3.952, 3.952], "face": "(110)", "cells_in_the_ending": 1, "outer_planes_before_relaxing": "TlBr, TlBr at 2.8 Å", "on_the_relaxed_bare_face": "each element's outermost atom lies at a depth of 0.0 Å for Br and 0.1 Å for Tl", "hse06_gap_eV": 1.81, "r2scan_rvv10_gap_without_spin_orbit_coupling_eV": 2.19, "spin_orbit_coupling_included": true, "bare_ionisation_energy_eV": 5.89, "bare_electron_affinity_eV": 4.09}, "film": {"formula": "WC", "space_group": "P-6m2", "lattice_lengths_A": [2.905, 2.905, 2.833], "face": "(10-10)", "cells_in_the_ending": 1, "outer_planes_before_relaxing": "C, W at 0.8 Å, C at 2.5 Å", "on_the_relaxed_bare_face": "each element's outermost atom lies at a depth of 0.0 Å for C and 0.6 Å for W", "note": "The lattice lengths are the unstrained crystal's, and the bare levels the strained film's.", "bare_work_function_eV": 5.45}, "fit": "8 cells of WC(10-10) on 3 of TlBr(110), with [0001] along [1-10], in 66.3 Å² and 122 atoms; the film is strained by +2.0% and −1.4% in the plane and −0.1% along its normal", "values": {"electron_barrier_eV": 1.28, "hole_barrier_eV": 0.52, "work_of_separation_J_per_m2": 0.48, "shortest_distance_across_A": 3.26, "interface_dipole_eV": 0.08}, "standard_errors": {}, "definitions": {"electron_barrier_eV": "The substrate's conduction edge less the Fermi level.", "hole_barrier_eV": "The Fermi level less the substrate's valence edge.", "work_of_separation_J_per_m2": "The energy to part the interface into two relaxed slabs, with the film still strained.", "shortest_distance_across_A": "The shortest distance between an atom of the substrate and one of the film.", "interface_dipole_eV": "How far joining raises the film's levels against the substrate's, from where a common vacuum level puts them."}, "search": ["the learned potential PET-MAD, with D3's dispersion, relaxed 32 placings, and has a work of separation of 0.40 J/m² for this one", "TlBr ends, before relaxing and in one cell of its face, in TlBr, TlBr at 2.8 Å", "WC ends, before relaxing and in one cell of its face, in C, W at 0.8 Å, C at 2.5 Å"], "other_endings": [], "bonding": "shortest distance across 3.26 Å (C–Tl, the film's atom first); contacts within 1.17 times their covalent radii and 0.7 Å of both atoms' shortest: none", "structure": {"cell_A": [[0.0, 5.589, 0.0], [-11.857, 0.0, 0.0], [0.0, 0.0, 44.8]], "symbols": "Tl Br Tl Br Tl Br Tl Br Tl Br Tl Br Tl Br Tl Br Tl Br Tl Br Tl Br Tl Br Tl Br Tl Br Tl Br Tl Br Tl Br Tl Br Tl Br Tl Br Tl Br W C W C W C W C W C W C W C W C W C W C W C W C W C W C W C W C W C W C W C W C W C W C W C W C W C W C W C W C W C W C W C W C W C W C W C W C W C W C W C W C", "substrate_atoms": 42, "positions_from_the_learned_potential_A": [[-7.92, 5.58, 7.12], [-5.95, 2.8, 7.12], [-7.91, 2.8, 9.87], [-5.94, 0.0, 9.86], [-7.9, 0.0, 12.74], [-5.93, 2.79, 12.74], [-7.9, 2.79, 15.53], [-5.93, 0.0, 15.53], [-7.9, 0.0, 18.33], [-5.93, 2.79, 18.33], [-7.86, 2.79, 21.21], [-5.89, 0.0, 21.11], [-7.84, 5.57, 24.16], [-5.86, 2.8, 23.83], [-3.97, 5.58, 7.12], [-1.99, 2.8, 7.12], [-3.96, 2.8, 9.87], [-1.99, 0.0, 9.86], [-3.95, 0.0, 12.74], [-1.98, 2.79, 12.74], [-3.95, 2.79, 15.53], [-1.98, 0.0, 15.53], [-3.95, 0.0, 18.33], [-1.98, 2.79, 18.33], [-3.92, 2.79, 21.21], [-1.92, 5.59, 21.11], [-3.88, 5.56, 24.18], [-1.91, 2.79, 23.82], [-0.02, 5.58, 7.12], [-9.9, 2.8, 7.12], [-0.01, 2.8, 9.87], [-9.89, 0.0, 9.86], [0.0, 0.0, 12.74], [-9.88, 2.79, 12.74], [0.0, 2.79, 15.53], [-9.88, 0.0, 15.53], [0.0, 0.0, 18.33], [-9.88, 2.79, 18.33], [-11.82, 2.78, 21.18], [-9.85, 5.59, 21.11], [-11.78, 5.55, 24.06], [-9.83, 2.79, 23.82], [-8.73, 0.05, 37.68], [-7.25, 1.44, 36.97], [-7.24, 0.05, 35.26], [-8.72, 1.44, 34.41], [-8.72, 0.05, 32.73], [-7.24, 1.44, 31.9], [-7.24, 0.05, 30.22], [-8.72, 1.44, 29.41], [-8.72, 0.05, 27.67], [-7.24, 1.44, 27.09], [-5.76, 0.05, 37.68], [-4.28, 1.44, 36.97], [-4.28, 0.05, 35.26], [-5.76, 1.44, 34.41], [-5.76, 0.05, 32.73], [-4.27, 1.44, 31.9], [-4.27, 0.05, 30.22], [-5.76, 1.44, 29.4], [-5.75, 0.05, 27.67], [-4.27, 1.44, 27.09], [-2.8, 0.05, 37.68], [-1.32, 1.44, 36.97], [-1.31, 0.05, 35.26], [-2.79, 1.44, 34.41], [-2.79, 0.05, 32.73], [-1.31, 1.44, 31.9], [-1.31, 0.05, 30.22], [-2.79, 1.44, 29.41], [-2.79, 0.05, 27.67], [-1.31, 1.44, 27.11], [-11.69, 0.05, 37.68], [-10.21, 1.44, 36.97], [-10.2, 0.05, 35.26], [-11.69, 1.44, 34.41], [-11.68, 0.05, 32.73], [-10.2, 1.44, 31.9], [-10.2, 0.05, 30.22], [-11.68, 1.44, 29.41], [-11.68, 0.05, 27.67], [-10.2, 1.44, 27.11], [-8.73, 2.84, 37.68], [-7.25, 4.24, 36.97], [-7.24, 2.84, 35.26], [-8.72, 4.24, 34.41], [-8.72, 2.84, 32.73], [-7.24, 4.24, 31.9], [-7.24, 2.84, 30.22], [-8.72, 4.24, 29.41], [-8.71, 2.84, 27.67], [-7.24, 4.24, 27.09], [-5.76, 2.84, 37.68], [-4.28, 4.24, 36.97], [-4.28, 2.84, 35.26], [-5.76, 4.24, 34.41], [-5.76, 2.84, 32.73], [-4.27, 4.24, 31.9], [-4.27, 2.84, 30.22], [-5.75, 4.23, 29.4], [-5.75, 2.84, 27.66], [-4.27, 4.24, 27.09], [-2.8, 2.84, 37.68], [-1.32, 4.24, 36.97], [-1.31, 2.84, 35.26], [-2.79, 4.24, 34.41], [-2.79, 2.84, 32.73], [-1.31, 4.24, 31.9], [-1.31, 2.84, 30.22], [-2.79, 4.24, 29.4], [-2.8, 2.84, 27.67], [-1.31, 4.23, 27.1], [-11.69, 2.84, 37.68], [-10.21, 4.24, 36.97], [-10.2, 2.84, 35.26], [-11.69, 4.24, 34.41], [-11.68, 2.84, 32.73], [-10.2, 4.24, 31.9], [-10.2, 2.84, 30.22], [-11.68, 4.24, 29.41], [-11.68, 2.84, 27.68], [-10.2, 4.23, 27.1]], "relaxed_positions_A": [[-7.92, 5.58, 7.12], [-5.95, 2.8, 7.12], [-7.91, 2.8, 9.87], [-5.94, 0.0, 9.86], [-7.9, 0.0, 12.74], [-5.93, 2.79, 12.74], [-7.9, 2.79, 15.53], [-5.93, 0.0, 15.53], [-7.9, 0.0, 18.33], [-5.93, 2.79, 18.33], [-7.87, 2.78, 21.22], [-5.9, -0.01, 21.25], [-7.84, 5.57, 24.01], [-5.87, 2.79, 24.01], [-3.97, 5.58, 7.12], [-1.99, 2.8, 7.12], [-3.96, 2.8, 9.87], [-1.99, 0.0, 9.86], [-3.95, 0.0, 12.74], [-1.98, 2.79, 12.74], [-3.95, 2.79, 15.53], [-1.98, 0.0, 15.53], [-3.95, 0.0, 18.33], [-1.98, 2.79, 18.33], [-3.92, 2.78, 21.23], [-1.94, 5.58, 21.22], [-3.9, 5.57, 24.03], [-1.94, 2.79, 23.92], [-0.02, 5.58, 7.12], [-9.9, 2.8, 7.12], [-0.01, 2.8, 9.87], [-9.89, 0.0, 9.86], [0.0, 0.0, 12.74], [-9.88, 2.79, 12.74], [0.0, 2.79, 15.53], [-9.88, 0.0, 15.53], [0.0, 0.0, 18.33], [-9.88, 2.79, 18.33], [-11.82, 2.79, 21.19], [-9.85, 5.58, 21.21], [-11.8, 5.57, 23.98], [-9.82, 2.79, 23.91], [-8.73, 0.04, 37.6], [-7.25, 1.44, 36.88], [-7.24, 0.05, 35.17], [-8.73, 1.44, 34.33], [-8.72, 0.05, 32.65], [-7.24, 1.44, 31.82], [-7.24, 0.04, 30.14], [-8.72, 1.44, 29.32], [-8.72, 0.04, 27.62], [-7.25, 1.43, 26.99], [-5.77, 0.04, 37.6], [-4.29, 1.44, 36.88], [-4.28, 0.05, 35.17], [-5.76, 1.44, 34.33], [-5.76, 0.05, 32.65], [-4.28, 1.44, 31.82], [-4.28, 0.04, 30.14], [-5.76, 1.45, 29.31], [-5.76, 0.04, 27.61], [-4.27, 1.43, 26.98], [-2.8, 0.04, 37.6], [-1.32, 1.44, 36.88], [-1.32, 0.05, 35.17], [-2.8, 1.44, 34.33], [-2.8, 0.05, 32.65], [-1.31, 1.44, 31.82], [-1.31, 0.04, 30.14], [-2.8, 1.45, 29.32], [-2.8, 0.04, 27.61], [-1.31, 1.44, 27.02], [-11.7, 0.04, 37.6], [-10.22, 1.44, 36.88], [-10.21, 0.05, 35.17], [-11.69, 1.44, 34.33], [-11.69, 0.05, 32.65], [-10.2, 1.44, 31.82], [-10.2, 0.04, 30.14], [-11.69, 1.44, 29.33], [-11.69, 0.04, 27.62], [-10.21, 1.44, 27.02], [-8.73, 2.84, 37.6], [-7.25, 4.24, 36.88], [-7.24, 2.84, 35.17], [-8.73, 4.24, 34.33], [-8.72, 2.84, 32.65], [-7.24, 4.24, 31.82], [-7.24, 2.84, 30.13], [-8.72, 4.23, 29.32], [-8.71, 2.84, 27.6], [-7.24, 4.24, 26.99], [-5.77, 2.84, 37.6], [-4.29, 4.24, 36.88], [-4.28, 2.84, 35.17], [-5.76, 4.24, 34.33], [-5.76, 2.84, 32.65], [-4.28, 4.24, 31.82], [-4.28, 2.84, 30.13], [-5.76, 4.23, 29.31], [-5.76, 2.84, 27.58], [-4.27, 4.25, 26.98], [-2.8, 2.84, 37.6], [-1.32, 4.24, 36.88], [-1.32, 2.84, 35.17], [-2.8, 4.24, 34.33], [-2.8, 2.84, 32.65], [-1.31, 4.24, 31.82], [-1.31, 2.84, 30.14], [-2.8, 4.23, 29.32], [-2.81, 2.84, 27.59], [-1.31, 4.24, 27.01], [-11.7, 2.84, 37.6], [-10.22, 4.24, 36.88], [-10.21, 2.84, 35.17], [-11.69, 4.24, 34.33], [-11.69, 2.84, 32.65], [-10.2, 4.24, 31.82], [-10.21, 2.84, 30.14], [-11.69, 4.23, 29.33], [-11.69, 2.84, 27.61], [-10.21, 4.24, 27.02]], "largest_force_eV_per_A": 0.035}, "notes_on_the_results": {"warnings": ["The comparison with measurements had no search of the whole zone, and took every spin–orbit shift from r²SCAN, so it doesn't test how the edges of TlBr are found here."]}, "run_times": ["structure search with the learned potential PET-MAD and D3 (122 atoms): 277 s on 16 vCPUs (AMD EPYC).", "r²SCAN+rVV10 potentials and edges of a bulk crystal in our DFT code (2 atoms): 5 s on 16 vCPUs (Intel Xeon).", "HSE06 band edges of a bulk crystal in our DFT code (2 atoms): 5 s on 16 vCPUs (AMD EPYC).", "r²SCAN+rVV10 relaxation of a slab in our DFT code, 3 runs (42 to 122 atoms): 34 to 366 s each on 16 vCPUs (AMD EPYC, Intel Xeon).", "r²SCAN+rVV10 single point of a slab in our DFT code, 3 runs (42 to 122 atoms): 52 to 545 s each on 16 vCPUs (AMD EPYC, Intel Xeon).", "HSE06 band edges of TlBr, at listed points and over the zone, in our DFT code (2 atoms): 7 s on 16 vCPUs (AMD EPYC).", "HSE06 band edges of TlBr over the zone, without and with spin–orbit coupling, each started from r²SCAN, in our DFT code (2 atoms): 58 s on 16 vCPUs (Intel Xeon)."]}